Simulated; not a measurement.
{"formula": "Ta4Pt2C", "space_group": "Fd-3m", "property": "plasma frequency and Fermi velocity", "method": {"name": "r²SCAN", "program": "The DFT code and BoltzTraP2 26.3.1", "known_error": "In our tests on 28 metals, its plasma frequencies missed the measured ones by 13% in the median and were mostly too high, most of all in the magnets Fe and FeSn, at 1.7 and 2.6 times the measured."}, "notes": ["BoltzTraP2 interpolated the bands from 145 irreducible k-points. The sums over the Fermi surface are at 300 K, without spin–orbit coupling. The plasma frequency is Drude's, unscreened. All electrons are taken to have one mean free path λ, which isn't calculated. Correlations that make electrons heavier are left out."], "structure": {"origin_choice": 2, "cell": {"a": 12.004}, "sites": [["Ta", "16c", 0, 0, 0], ["Ta", "48f", 0.4466, 0.125, 0.125], ["Pt", "32e", 0.2101, 0.2101, 0.2101], ["C", "16d", 0.5, 0.5, 0.5]], "relaxed_in": "r²SCAN", "starting_structure": "a guess, made by putting other elements into another crystal's structure, and relaxing or resizing it with learned potentials"}, "values": {"plasma_frequency_eV": 1.75, "rms_fermi_velocity_1e5_m_per_s": 1.67, "resistivity_times_mean_free_path_1e-16_ohm_m2": 29.6}, "ground_state": {"method": "r²SCAN", "program": "dft", "energy_above_hull_meV_per_atom": 30, "magnetic_order": "none"}, "notes_on_the_results": {"notes": ["On their own k-mesh, these sums have 0.65 states per eV and atom at the Fermi level."]}, "run_times": {"this_property": ["r²SCAN single point with band energies, 7 runs (28 atoms, 5×5×5 k-mesh): from 8 s (bands at 29 k-points) to 93 s (bands at 320 k-points) on 16 vCPUs, summing to 5.5 min.", "BoltzTraP2, band interpolation and Boltzmann transport, 4 runs (28 atoms, 20 bands): from 2 s (16 irreducible k-points) to 3 s (145 irreducible k-points) on 4 vCPUs (AMD EPYC), summing to 11 s.", "Together these used 89 vCPU-minutes."]}}